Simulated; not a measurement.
{"reaction": "Pt(C2Me2)(CO)3 → Pt(CO)3 + butyne", "what": "Loss of C2Me2 from (2-butyne)tricarbonylplatinum as a neutral molecule, in the gas", "ligands": {"C2Me2": "2-butyne", "CO": "carbonyl"}, "about": "Each species is calculated as one uncharged molecule in vacuum, in its lowest form found, whatever its form in a real solid, liquid or vapour. Molecules are chosen to fill series, and some have never been made.", "series": ["Loss of L from Pt(CO)3L as a neutral molecule, in the gas"], "method": {"program": "The DFT code, in Gaussian basis sets, with all electrons and scalar relativity (X2C).", "structures": "Shapes, conformers and spins were searched with the learned potential OrbMol-v2. The lowest few of each spin were then relaxed in PBE0-D3(BJ), which also gave the harmonic vibrations. That used x2c-TZVPPall on C and H, and the energies' basis on other atoms."}, "no_result": "No intact minimum of Pt(C2Me2)(CO)3 was found: in PBE0-D3(BJ) it rearranged as it relaxed, with 1 C–Pt bond broken.", "run_times": ["search over shapes, conformers and spins, with the learned potential OrbMol-v2, 3 runs (7 to 17 atoms): 20 to 98 s each on 4 vCPUs (AMD EPYC).", "PBE0-D3(BJ) relaxations and vibrations, in the DFT code (17 atoms): 519 s on 8 vCPUs (AMD EPYC).", "PBE0-D3(BJ) relaxations and vibrations, in the DFT code, 2 runs (7 to 10 atoms): 13 to 726 s each on 4 vCPUs (AMD EPYC).", "single points in four functionals, with PBE0's charges and bond orders, in the DFT code, 2 runs (7 to 10 atoms): 22 to 111 s each on 4 vCPUs (AMD EPYC)."]}